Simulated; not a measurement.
{"formula": "LiMn2S4", "space_group": "P2/m", "property": "band gap", "method": {"name": "HSE06, without phonons or spin–orbit coupling", "program": "dft", "known_error": "In our tests on 44 magnetic insulators of 3d metals, HSE06 missed the measured gap, mostly an edge of absorption, by 0.7 eV on average, and was usually too wide."}, "notes": ["Whether the gap is direct is judged in the zone of the magnetic cell, which is twice as large as the crystal's primitive cell and folds its bands.", "HSE06 can hold up moments and open a false gap in a compound that is really a metal, as many with one d electron or a mixed valence are.", "The remaining notes are on the crystal's structure and ground state.", "Without a U, r²SCAN can turn an insulating sulfide or selenide with moments into a metal, as r²SCAN did GaV₄S₈ in our tests, though most such metals had no gap in HSE06 either.", "r²SCAN can give a metal moments that are too large, or that the real one lacks, and can choose the wrong order."], "caution": "The crystal's structure or ground state is in some doubt; see the notes after the results.", "structure": {"cell": {"a": 6.066, "b": 3.38, "c": 6.171, "beta": 93.69}, "sites": [["Li", "1a", 0, 0, 0], ["Mn", "1c", 0, 0, 0.5], ["Mn", "1h", 0.5, 0.5, 0.5], ["S", "2m", 0.3164, 0, 0.2917], ["S", "2n", 0.1612, 0.5, 0.7236]], "relaxed_in": "r²SCAN", "starting_structure": "a guess, made by putting other elements into another crystal's structure, and relaxing or resizing it with learned potentials"}, "values": {"band_gap_eV": 0.29, "gap_type": "indirect", "least_direct_gap_eV": 0.72}, "ground_state": {"method": "r²SCAN", "program": "dft", "energy_above_hull_meV_per_atom": 24, "band_gap_eV": 0.0, "magnetic_order": "antiferromagnetic"}, "notes_on_the_results": {"notes": ["The remaining notes are on the crystal's structure and ground state.", "In its magnetic order, a distortion strains the crystal by up to 0.4%, which is averaged out in the structure that is given."]}, "run_times": {"this_property": ["HSE06 single point with band energies, 3 runs (14 atoms, 4×4×4 k-mesh, spin-polarised): from 51 s (bands at 4 k-points) to 90 s (bands at 7 k-points) on 16 vCPUs (Intel Xeon), summing to 3.5 min.", "PBEsol+U single point, 6 runs (14 atoms, 12 k-points, spin-polarised): 9 to 14 s each on 4 vCPUs (Intel Xeon), summing to 67 s.", "PBEsol+U search for the lowest filling of the orbitals (14 atoms, 12 k-points, spin-polarised, light settings): 20 s on 4 vCPUs (Intel Xeon).", "Together these used 61 vCPU-minutes."]}}